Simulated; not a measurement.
{"reaction": "WH2Cp2 + SiCl4 → WHCp2Cl + SiHCl3", "what": "Exchange of ligands in the gas: H on W changes places with Cl on the Si of SiCl4.", "abbreviations": {"Cp": "cyclopentadienyl, C5H5"}, "about": "One reaction of two uncharged molecules in the gas. The first is a precursor for atomic layer or chemical vapour deposition, a fragment of one or the product of its earlier exchanges, and the other a co-reactant, etchant, by-product or radical that it may meet. Such reactions run where doses overlap, and are only analogues of those on a surface. The reaction was listed by rule, so the same pair may react faster in another way, and its molecules may never have been made. Each is taken as a monomer, though some, such as BH3 and many of Al's, dimerise. Formulas show which atoms are joined, and no multiple bonds.", "method": {"program": "PySCF 2.15.1, in Gaussian basis sets with density fitting. Elements beyond Kr have scalar-relativistic core potentials, and lighter ones no relativity.", "search": "The learned potential OrbMol-v2 searched each molecule's shapes, conformers and spins. It sought the path from random guesses with the bonds half made, and by drawing the free molecules together, and followed each saddle down on both sides. Isomers of one complex are taken to interconvert freely.", "structures": "The lowest few forms of each molecule and the lowest path's saddles were relaxed in ωB97X-D3(BJ), in def2-TZVP with def2-SVP on C and H. So were that path's intermediates, and the reactants' complex and the deepest one where the potential binds them by over 34 kJ/mol, in one whole spin. That functional also gave the harmonic vibrations (by finite differences), the dipoles, the Mayer bond orders and the Hirshfeld charges, whose free atoms are spherical, spin-restricted Hartree–Fock ones.", "energies": "Single points on those structures in def2-TZVPD, with no counterpoise correction. ωB97M-V is the main method, and each molecule has the spin that is lowest in it. Open shells are unrestricted, and so is a singlet saddle, pair's complex or molecule with a partly filled d shell, where ωB97X-D3(BJ) finds that lower. Those states were tested for stability only in that functional, from which the others start. The d⁰ molecules of Cr, Ru and Os were tested too, unless a doubt says otherwise, but are taken as open shells only where all four functionals prefer that by 8 kJ/mol or more, since exact exchange favours it. Other singlet molecules are restricted and untested. r²SCAN has no exact exchange, and usually puts barriers too low. Spin–orbit coupling is left out, but for the levels of free O, OH and halogen atoms, which are from separate first-order PBE0 runs in our DFT code.", "thermal_terms": "Ideal gases at 1 bar, of rigid rotors with unscaled harmonic vibrations, each in one conformer. The entropy of modes under about 100 cm⁻¹ is damped by Grimme's formula. All the methods share these terms.", "rates": "Transition-state theory from the free reactants over each saddle, with Eckart's tunnelling. That is in series with their meeting, as hard spheres 5 Å across, and with the products' parting, by detailed balance with such a meeting (or for a single product, with its falling apart at kT/h). They're forward rates, in the limit of high pressure, with any complex in a steady state. An error of 10 kJ/mol changes one eightfold at 300 °C. The shared entropies' error can be tenfold too, and isn't in the spread."}, "known_errors": ["Against measurements on small molecules, ωB97M-V missed three of our five marks. Its reaction enthalpies are off by 7 kJ/mol on average (8%) in 27 cases with no transition metal, which passed, and by 20 (24%) in 14 with one, which missed. Its 16 rates of abstraction are off threefold on average, which passed. Its 12 other rates are off twentyfold, and their changes between like cases by 106%, which missed. The worst are its only two of transition metals: Ti(NMe2)4 with NH3 is ten million times too slow, for no known reason, and Fe(CO)4 with H2, which changes spin, 20,000 times too fast. Its 20 activation energies are off by 7 kJ/mol (42%), which missed. In that order CCSD(T), which lacks that Ti case, is off by 6%, 16%, elevenfold, eightfold and 21%. Four more cases have no calculated rate. Nearly all the rates are of silanes and germanes, and none is of Mo, W, Ru, Rh or Ir, nor of an exchange between centres, a silylation, an addition to an oxo or a transfer of O.", "In 47 random cases with a rate, most of them small, a separate search from other random starts gave one over ten times higher in 1 (2%), by 300,000 times, and over ten times lower in 2.", "DFT refines only the potential's lowest saddle for a stage, unless that fails. "], "molecules": {"WH2Cp2": {"spin": "singlet", "reacting_bonds": ["W–H 1.70 Å, order 0.90"], "charges_e": ["W +0.17"], "dipole_D": 1.55, "symmetry_number": 2}, "SiCl4": {"spin": "singlet", "reacting_bonds": ["Si–Cl 2.02 Å, order 1.25"], "charges_e": ["Si +0.34"], "dipole_D": 0.01, "symmetry_number": 12}, "WHCp2Cl": {"spin": "singlet", "reacting_bonds": ["W–Cl 2.45 Å, order 0.83"], "charges_e": ["W +0.27"], "dipole_D": 4.78, "symmetry_number": 1}, "SiHCl3": {"spin": "singlet", "reacting_bonds": ["Si–H 1.47 Å, order 0.94"], "charges_e": ["Si +0.35"], "dipole_D": 0.83, "symmetry_number": 3}}, "reaction_enthalpy_at_298_K_kJ_mol": {"ωB97M-V": 22.1, "PW6B95-D3(BJ)": 16.8, "PBE0-D3(BJ)": 22.3, "r²SCAN-D4": 22.1, "range": "5.5 kJ/mol, 26% of their mean size", "signs": "agree"}, "of_which_zero_point_kJ_mol": 2.9, "reaction_entropy_at_298_K_J_mol_K": 16.4, "ωB97M-V_reaction_free_energy_at_1_bar_kJ_mol": {"100 °C": 16.1, "200 °C": 14.6, "300 °C": 13.2, "400 °C": 11.9}, "paths": [{"whole_spin": "singlet", "tries": 208, "path": "The lowest found. A lower one may exist.", "stages": [{"saddle_between": "the reactants' complex and the products' complex, by descents on the potential, whose saddle is like this one", "imaginary_mode_cm-1": "234i", "enthalpy_over_the_free_reactants_at_298_K_kJ_mol": {"ωB97M-V": 147.3, "PW6B95-D3(BJ)": 132.9, "PBE0-D3(BJ)": 138.4, "r²SCAN-D4": 144.2, "range": "14.4 kJ/mol, 10% of their mean size", "signs": "agree"}, "of_which_zero_point_kJ_mol": 3.0, "entropy_at_298_K_J_mol_K": -167.5, "parting": ["W–H 2.20 Å, order 0.25", "Si–Cl 2.35 Å, order 0.66"], "forming": ["W–Cl 3.04 Å, order 0.40", "Si–H 1.49 Å, order 0.70"], "other_bonds_between_the_two": ["W–Si 3.52 Å, order 0.13"], "charge_on_the_first_reactants_atoms_e": 0.52, "structure_Å": "W 0.00 0.00 0.00; C -0.06 1.52 -1.63; H 0.24 2.56 -1.52; C 0.77 0.41 -2.03; H 1.83 0.47 -2.28; C -0.05 -0.76 -2.14; H 0.26 -1.77 -2.43; C -1.39 -0.35 -1.85; H -2.24 -1.03 -1.77; C -1.41 1.02 -1.55; H -2.29 1.60 -1.28; C 2.16 0.12 0.45; H 2.94 0.24 -0.30; C 1.49 1.20 1.14; H 1.66 2.26 1.01; C 0.66 0.60 2.15; H 0.02 1.12 2.86; C 0.79 -0.81 2.05; H 0.21 -1.53 2.61; C 1.70 -1.13 1.00; H 2.01 -2.13 0.71; H -1.06 1.08 0.72; H -1.89 -0.56 0.99; Cl -2.41 -2.80 3.05; Si -2.77 -1.70 1.35; Cl -1.04 -2.84 0.25; Cl -4.12 -2.45 -0.01; Cl -4.11 -0.29 2.26"}]}], "rates": {"°C": [100, 200, 300, 400], "log10_rate_constant_cm3_per_molecule_and_s": {"ωB97M-V": [-35.9, -31.5, -28.6, -26.6], "PW6B95-D3(BJ)": [-33.9, -29.9, -27.3, -25.5], "PBE0-D3(BJ)": [-34.7, -30.5, -27.8, -25.9], "r²SCAN-D4": [-35.5, -31.2, -28.4, -26.4], "range": [2.0, 1.6, 1.3, 1.1]}, "ωB97M-V_log10_chance_per_collision": [-26.2, -21.9, -19.1, -17.1], "ωB97M-V_limited_at_300_°C_by": "a saddle", "ωB97M-V_tunnelling_factor_at_the_highest_saddle": [1.0, 1.0, 1.0, 1.0]}, "run_times": ["search over shapes, conformers and spins, with the learned potential OrbMol-v2, 4 runs (5 to 23 atoms): 10 to 280 s each on 4 vCPUs (AMD EPYC, Intel Xeon).", "ωB97X-D3(BJ) relaxations and vibrations, and single points in four functionals, in PySCF, 4 runs (5 to 23 atoms): 83 to 4,897 s each on 8 vCPUs (AMD EPYC, Intel Xeon).", "search for a reaction's path, with the learned potential OrbMol-v2, 2 runs (28 atoms): 951 to 1,486 s each on 16 vCPUs (AMD EPYC, Intel Xeon).", "ωB97X-D3(BJ) saddle search and vibrations, and single points in four functionals, in PySCF (28 atoms): 3,771 s on 32 vCPUs (Intel Xeon)."]}